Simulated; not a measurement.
{"material": "Pa-3 PtP₂(100) on I4/mmm SnF₄(001)", "family": "junctions of semiconductors and insulators", "design": {"substrate": "SnF4", "film": "PtP2", "fit": 1}, "method": "One abrupt interface between two stoichiometric slabs in vacuum, at 0 K, with the film strained to the substrate. Indices are on the axes of each space group's standard setting. Each crystal was relaxed beforehand in r²SCAN+rVV10 in VASP. The learned potential PET-MAD ranked its faces and endings, and with D3 chose the arrangement, and but for magnetic metals and some other magnets set the film's thinning and inner displacements and each slab's far face, which DFT holds as they are. r²SCAN+rVV10 in our DFT code (PAW, 480 eV, dipole correction) relaxed up to 6 Å on each side of the interface, and the same atoms of each slab alone, for up to three pairs of endings. The values are those of the pair with the highest work of separation less the cost of its two cuts, which is the potential's less what the bare slabs gain in DFT. Band edges are those of the unstrained bulk crystals in HSE06, plus any spin–orbit shift from r²SCAN in VASP, lined up by the atoms' potentials in each slab's middle, and followed to the interface along any field there.", "check_against_measurements": {"summary": "The valence offsets were compared with published measurements on 103 pairs, whatever face was measured, and the conduction offsets on 40, many of them derived from measured gaps. They were 0.91 and 0.93 eV off (root mean square). Half of the valence offsets were within 0.38 eV, but 19 missed by over 1 eV, and the worst by 3.9 eV. Sorted afterwards, those with a face that is said to be made neutral by a partly filled plane, or with a warning of a field, did no better than predicting no change, and those with a gap of over 6 eV were about 1.2 eV off. The work and the dipole are unchecked. About a fifth of the library was added after this comparison: most of its magnets, ordered alloys and semimetals, every crystal of over 24 atoms, and those with Pr, Nd or a noble gas.", "properties": {"valence offset": {"bar": "missed, with a mean error in a change of 0.92 eV, against a bar of 0.35 and 1.76 for predicting no change", "least_change_taken_as_resolved": "0.95 eV"}, "conduction offset": {"bar": "missed, with a mean error in a change of 0.70 eV, against a bar of 0.35 and 1.42 for predicting no change", "least_change_taken_as_resolved": "0.95 eV"}}}, "known_limit": "Our DFT code often warns that a k-mesh, which is shifted off Γ, lacks the crystal's symmetry. For 107 bulk crystals with that warning, the HSE06 gaps were within 0.1 eV of VASP's. Its effect on the slabs is untested.", "warnings": ["Nothing tests how far the two crystals would react in time, or whether this interface could be grown. Other faces, endings or oxygen contents can give very different values."], "caution": "Some of these results are doubtful; see the notes after them.", "substrate": {"formula": "SnF4", "space_group": "I4/mmm", "lattice_lengths_A": [4.065, 4.065, 7.606], "face": "(001)", "cells_in_the_ending": 1, "outer_planes_before_relaxing": "F, SnF₂ at 1.9 Å", "on_the_relaxed_bare_face": "each element's outermost atom lies at a depth of 0.0 Å for F and 1.9 Å for Sn", "hse06_gap_eV": 5.54, "r2scan_rvv10_gap_without_spin_orbit_coupling_eV": 4.07, "spin_orbit_coupling_included": true, "bare_ionisation_energy_eV": 12.5, "bare_electron_affinity_eV": 6.96}, "film": {"formula": "PtP2", "space_group": "Pa-3", "lattice_lengths_A": [5.713, 5.713, 5.713], "face": "(100)", "cells_in_the_ending": 1, "outer_planes_before_relaxing": "P₂, Pt₂ at 0.6 Å, P₂ at 1.3 Å, P₂ at 2.9 Å", "on_the_relaxed_bare_face": "each element's outermost atom lies at a depth of 0.0 Å for P and 0.7 Å for Pt", "note": "The lattice lengths are the unstrained crystal's, and the bare levels the strained film's.", "hse06_gap_eV": 1.76, "r2scan_rvv10_gap_without_spin_orbit_coupling_eV": 1.41, "spin_orbit_coupling_included": true, "bare_ionisation_energy_eV": 6.13, "bare_electron_affinity_eV": 4.38}, "fit": "1 cell of PtP₂(100) on 2 of SnF₄(001), with [001] along [110], in 33.0 Å² and 98 atoms; the film is strained by +0.6% and +0.6% in the plane and −0.1% along its normal", "values": {"valence_offset_eV": 4.77, "conduction_offset_eV": 0.98, "work_of_separation_J_per_m2": 0.48, "shortest_distance_across_A": 2.4, "interface_dipole_eV": -1.6, "alignment": "staggered (type II), with the lower conduction edge in SnF₄ and the higher valence edge in PtP₂"}, "standard_errors": {}, "definitions": {"valence_offset_eV": "The film's valence edge less the substrate's.", "conduction_offset_eV": "The film's conduction edge less the substrate's.", "work_of_separation_J_per_m2": "The energy to part the interface into two relaxed slabs, with the film still strained.", "shortest_distance_across_A": "The shortest distance between an atom of the substrate and one of the film.", "interface_dipole_eV": "How far joining raises the film's levels against the substrate's, from where a common vacuum level puts them."}, "search": ["the learned potential PET-MAD, with D3's dispersion, relaxed 32 placings, and has a work of separation of 0.63 J/m² for this one", "SnF₄ ends, before relaxing and in one cell of its face, in F, SnF₂ at 1.9 Å", "PtP₂ ends, before relaxing and in one cell of its face, in P₂, Pt₂ at 0.6 Å, P₂ at 1.3 Å, P₂ at 2.9 Å"], "other_endings": [], "bonding": "shortest distance across 2.40 Å (Pt–F, the film's atom first); contacts within 1.17 times their covalent radii and 0.7 Å of both atoms' shortest: none", "structure": {"cell_A": [[4.065, 4.065, 0.0], [-4.065, 4.065, 0.0], [0.0, 0.0, 56.0]], "symbols": "F Sn F F F F Sn F F F F Sn F F F F Sn F F F F Sn F F F F Sn F F F F Sn F F F F Sn F F F F Sn F F F F Sn F F F P P Pt Pt P P P P Pt Pt P P P P Pt Pt P P P P Pt Pt P P P P Pt Pt P P P P Pt Pt P P P P Pt Pt P P P P Pt Pt P P", "substrate_atoms": 50, "positions_from_the_learned_potential_A": [[4.05, 4.07, 7.1], [-0.0, 8.13, 8.98], [-0.0, 2.03, 8.96], [-2.04, 4.06, 8.96], [4.06, 4.07, 10.87], [2.03, 2.03, 11.0], [2.03, 2.03, 12.89], [-2.03, 4.06, 12.89], [0.0, 2.03, 12.89], [2.03, 2.03, 14.79], [0.0, 0.0, 14.79], [0.0, 0.0, 16.69], [0.0, 2.03, 16.69], [-2.03, 4.06, 16.69], [4.06, 4.06, 18.59], [2.03, 2.03, 18.6], [2.03, 2.03, 20.5], [-2.03, 4.06, 20.5], [0.0, 2.03, 20.5], [-2.02, 6.08, 22.41], [-0.11, 0.11, 22.46], [-4.05, 4.07, 24.33], [0.02, 2.04, 24.64], [-2.03, 4.06, 24.27], [-3.76, 3.8, 26.22], [-0.01, 4.07, 7.1], [-0.0, 4.06, 8.98], [-0.0, 6.09, 8.96], [2.03, 4.06, 8.96], [-0.0, 4.07, 10.87], [2.03, 6.1, 11.0], [-2.03, 2.03, 12.89], [2.03, 4.06, 12.89], [0.0, 6.1, 12.89], [2.03, 6.1, 14.79], [0.0, 4.06, 14.79], [0.0, 4.06, 16.69], [0.0, 6.1, 16.69], [2.03, 4.06, 16.69], [-0.0, 4.06, 18.59], [-2.03, 2.03, 18.6], [-2.03, 2.03, 20.5], [2.03, 4.06, 20.5], [0.0, 6.1, 20.5], [-2.05, 2.06, 22.41], [0.1, 3.97, 22.45], [0.0, 4.07, 24.33], [-0.01, 6.1, 24.27], [2.04, 4.08, 24.63], [-0.27, 4.37, 26.22], [-3.44, 3.71, 48.89], [-0.37, 4.7, 48.9], [1.61, 5.75, 48.24], [-2.39, 5.69, 48.24], [2.78, 3.7, 47.83], [-0.38, 2.79, 47.83], [-2.43, 4.8, 46.09], [0.73, 5.71, 46.09], [-0.39, 3.67, 45.49], [3.66, 3.68, 45.49], [1.64, 2.56, 44.89], [-1.52, 1.65, 44.89], [-3.56, 3.68, 43.28], [-0.39, 4.58, 43.28], [1.64, 5.71, 42.66], [1.64, 1.65, 42.66], [2.78, 3.68, 42.03], [-0.39, 2.78, 42.03], [-2.42, 4.82, 40.43], [0.75, 5.71, 40.43], [-0.39, 3.68, 39.8], [3.67, 3.68, 39.8], [1.64, 2.54, 39.18], [-1.53, 1.65, 39.18], [-3.56, 3.68, 37.57], [-0.39, 4.58, 37.57], [1.64, 5.71, 36.95], [1.64, 1.65, 36.95], [2.78, 3.68, 36.32], [-0.39, 2.78, 36.32], [-2.42, 4.82, 34.72], [0.75, 5.71, 34.72], [-0.39, 3.68, 34.1], [3.67, 3.68, 34.1], [1.64, 2.54, 33.47], [-1.53, 1.65, 33.47], [-3.55, 3.68, 31.87], [-0.4, 4.59, 31.87], [1.63, 5.71, 31.26], [1.63, 1.64, 31.26], [2.77, 3.67, 30.64], [-0.4, 2.78, 30.63], [-2.44, 4.81, 28.99], [0.73, 5.7, 28.99], [-0.4, 3.61, 28.52], [3.6, 3.69, 28.52], [1.63, 2.57, 27.82], [-1.5, 1.65, 27.82]], "relaxed_positions_A": [[4.05, 4.07, 7.1], [-0.0, 8.13, 8.98], [-0.0, 2.03, 8.96], [-2.04, 4.06, 8.96], [4.06, 4.07, 10.87], [2.03, 2.03, 11.0], [2.03, 2.03, 12.89], [-2.03, 4.06, 12.89], [0.0, 2.03, 12.89], [2.03, 2.03, 14.79], [0.0, 0.0, 14.79], [0.0, 0.0, 16.69], [0.0, 2.03, 16.69], [-2.03, 4.06, 16.69], [4.06, 4.06, 18.59], [2.03, 2.03, 18.6], [2.03, 2.03, 20.5], [-2.03, 4.06, 20.5], [0.0, 2.03, 20.5], [-2.02, 6.08, 22.4], [-0.1, 0.1, 22.45], [-4.06, 4.06, 24.34], [0.0, 2.04, 24.6], [-2.03, 4.07, 24.24], [-3.74, 3.78, 26.23], [-0.01, 4.07, 7.1], [-0.0, 4.06, 8.98], [-0.0, 6.09, 8.96], [2.03, 4.06, 8.96], [-0.0, 4.07, 10.87], [2.03, 6.1, 11.0], [-2.03, 2.03, 12.89], [2.03, 4.06, 12.89], [0.0, 6.1, 12.89], [2.03, 6.1, 14.79], [0.0, 4.06, 14.79], [0.0, 4.06, 16.69], [0.0, 6.1, 16.69], [2.03, 4.06, 16.69], [0.0, 4.06, 18.59], [-2.03, 2.03, 18.6], [-2.03, 2.03, 20.5], [2.03, 4.06, 20.5], [0.0, 6.1, 20.5], [-2.05, 2.05, 22.4], [0.1, 3.97, 22.45], [-0.01, 4.07, 24.34], [0.0, 6.1, 24.24], [2.03, 4.07, 24.6], [-0.29, 4.4, 26.23], [-3.45, 3.7, 48.87], [-0.39, 4.69, 48.88], [1.59, 5.74, 48.21], [-2.41, 5.67, 48.21], [2.76, 3.68, 47.81], [-0.4, 2.78, 47.8], [-2.45, 4.79, 46.07], [0.71, 5.7, 46.07], [-0.41, 3.66, 45.47], [3.65, 3.67, 45.47], [1.62, 2.54, 44.86], [-1.53, 1.63, 44.86], [-3.58, 3.67, 43.26], [-0.41, 4.56, 43.26], [1.62, 5.7, 42.63], [1.62, 1.64, 42.63], [2.76, 3.67, 42.01], [-0.41, 2.77, 42.01], [-2.44, 4.8, 40.4], [0.73, 5.7, 40.4], [-0.41, 3.67, 39.78], [3.66, 3.67, 39.78], [1.62, 2.53, 39.16], [-1.55, 1.64, 39.16], [-3.58, 3.67, 37.55], [-0.41, 4.56, 37.55], [1.62, 5.7, 36.93], [1.62, 1.64, 36.92], [2.76, 3.67, 36.3], [-0.41, 2.77, 36.3], [-2.44, 4.8, 34.7], [0.73, 5.7, 34.7], [-0.41, 3.67, 34.07], [3.66, 3.67, 34.07], [1.62, 2.53, 33.45], [-1.55, 1.64, 33.45], [-3.57, 3.67, 31.84], [-0.41, 4.57, 31.84], [1.62, 5.7, 31.22], [1.63, 1.63, 31.22], [2.76, 3.66, 30.6], [-0.42, 2.77, 30.6], [-2.44, 4.83, 28.96], [0.75, 5.7, 28.96], [-0.39, 3.62, 28.5], [3.61, 3.69, 28.5], [1.65, 2.59, 27.77], [-1.49, 1.66, 27.77]], "largest_force_eV_per_A": 0.025}, "notes_on_the_results": {"warnings": ["The slab of PtP₂ carries a field, by which its levels are put 0.14 eV higher at the interface than in its middle. The values are less sure for that.", "Alone, the slab of PtP₂ has states deep in its gap, as a face that isn't fully reconstructed does. Its bare levels, the dipole and the work may therefore be far from a real surface's, and so may the line-up where the crystals hardly bond."]}, "run_times": ["structure search with the learned potential PET-MAD and D3 (98 atoms): 280 s on 16 vCPUs (Intel Xeon).", "r²SCAN+rVV10 potentials and edges of a bulk crystal in our DFT code, 2 runs (5 to 12 atoms): 4 to 5 s each on 16 vCPUs (AMD EPYC).", "HSE06 band edges of a bulk crystal in our DFT code, 2 runs (5 to 12 atoms): 6 to 7 s each on 16 vCPUs (AMD EPYC).", "r²SCAN+rVV10 relaxation of a slab in our DFT code, 3 runs (48 to 98 atoms): 59 to 259 s each on 16 vCPUs (AMD EPYC, Intel Xeon).", "r²SCAN+rVV10 single point of a slab in our DFT code, 3 runs (48 to 98 atoms): 21 to 258 s each on 16 vCPUs (AMD EPYC, Intel Xeon)."]}